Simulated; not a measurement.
{"formula": "AuI7", "space_group": "P-1", "property": "Bader charges", "method": {"name": "r²SCAN+rVV10, with Bader's analysis of the density", "program": "our DFT code", "known_error": "In our tests on over 100 crystals, our DFT code's and VASP's mean charges of an element differed by 0.01 e in the median, and by about 0.3 e at most, in perchlorates, where our DFT code's match a calculation with all the electrons."}, "notes": ["Sites are numbered by element in the order of the structure's list, and are given only where an element's atoms differ by 0.05 e or more.", "A Bader charge is not an oxidation state: in a salt it's usually smaller, and in an alloy it also counts how the atoms share the space.", "Our own script averages the atoms' charges, and gives any maximum of the density on a bond between two like atoms of a non-metal or metalloid to those atoms.", "The values leave out spin–orbit coupling."], "caution": "The crystal's structure or ground state is in some doubt; see the notes after the results.", "structure": {"cell": {"a": 6.098, "b": 6.225, "c": 8.728, "alpha": 96.63, "beta": 90.51, "gamma": 99.84}, "sites": [["Au", "1a", 0, 0, 0], ["I", "1e", 0.5, 0.5, 0], ["I", "2i", 0.1798, 0.8705, 0.7395], ["I", "2i", 0.1846, 0.7436, 0.1694], ["I", "2i", 0.2985, 0.378, 0.4406]], "relaxed_in": "r²SCAN+rVV10", "starting_structure": "a guess, made by putting other elements into another crystal's structure, and relaxing or resizing it with learned potentials"}, "values": {"mean_charges_e": {"Au": 0.13, "I": -0.02}, "charges_of_unlike_sites_e": {"I1": 0.03, "I2": -0.1, "I3": 0.06, "I4": -0.04}, "mean_basin_volumes_Å3": {"Au": 24.9, "I": 42.6}}, "ground_state": {"method": "r²SCAN+rVV10", "program": "our DFT code", "energy_above_hull_meV_per_atom": 16, "magnetic_order": "none"}, "notes_on_the_results": {"notes": ["The remaining notes are on the crystal's structure and ground state.", "The crystal's relaxation moved far from the starting structure.", "The crystal's relaxation began in space group P1 with 8 atoms in the primitive cell, and ended within 0.03 Å of the higher symmetry of space group P-1.", "In our tests on compounds of Rh, Ir, Pd, Pt or Au with oxygen or a halogen, so narrow a gap in r²SCAN+rVV10 was typically 45 to 65% narrower than HSE06's, which may itself be too wide."]}, "run_times": {"this_property": ["Our DFT code, r²SCAN+rVV10 single point with Bader charges (8 atoms, 120 k-points): 41 s on 16 vCPUs (Intel Xeon)."]}}